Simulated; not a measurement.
{"formula": "La2Sc3In4", "space_group": "P2_1/c", "property": "plasma frequency and Fermi velocity", "method": {"name": "r²SCAN", "program": "The DFT code and BoltzTraP2 26.3.1", "known_error": "In our tests on 28 metals, its plasma frequencies missed the measured ones by 13% in the median and were mostly too high, most of all in the magnets Fe and FeSn, at 1.7 and 2.6 times the measured."}, "notes": ["BoltzTraP2 interpolated the bands from 125 irreducible k-points. The sums over the Fermi surface are at 300 K, without spin–orbit coupling. The plasma frequency is Drude's, unscreened. All electrons are taken to have one mean free path λ, which isn't calculated. Correlations that make electrons heavier are left out."], "values": {"plasma_frequency_eV": 1.34, "rms_fermi_velocity_1e5_m_per_s": 1.86, "resistivity_times_mean_free_path_1e-16_ohm_m2": 55.1, "lowest_plasma_frequency_eV": 1.01, "highest_plasma_frequency_eV": 1.61, "resistivity_times_mean_free_path_along_best_axis_1e-16_ohm_m2": 42.3, "resistivity_times_mean_free_path_along_worst_axis_1e-16_ohm_m2": 83.9}, "structure": {"cell": {"a": 8.173, "b": 8.086, "c": 7.932, "beta": 108.8}, "sites": [["La", "4e", 0.3084, 0.1731, 0.4331], ["Sc", "2a", 0, 0, 0], ["Sc", "4e", 0.2487, 0.6686, 0.2523], ["In", "4e", 0.0007, 0.1274, 0.632], ["In", "4e", 0.4165, 0.5426, 0.6365]], "relaxed_in": "r²SCAN", "starting_structure": "a guess, made by putting other elements into another crystal's structure, and relaxing or resizing it with learned potentials"}, "ground_state": {"method": "r²SCAN", "program": "dft", "energy_above_hull_meV_per_atom": 7, "magnetic_order": "none"}, "notes_on_the_results": {"notes": ["The plasma frequency is 1.61 eV along b, 1.34 at 15° from [101] and 1.01 at 13° from [10−1], with a root mean square of 1.34. On their own k-mesh, these sums have 0.55 states per eV and atom at the Fermi level.", "The resistivity times λ is 42.3 × 10⁻¹⁶ Ω m² along b, 52.8 at 12° from [101] and 83.9 at 10° from [10−1], with a harmonic mean of 55.1."]}, "run_times": {"this_property": ["r²SCAN single point with band energies, 3 runs (18 atoms, 90 k-points): from 25 s (bands at 52 k-points) to 1.8 min (bands at 320 k-points) on 16 vCPUs (AMD EPYC), summing to 3.0 min.", "BoltzTraP2, band interpolation and Boltzmann transport, 2 runs (18 atoms, 12 bands): 3 s (52 irreducible k-points) and 3 s (125 irreducible k-points) on 4 vCPUs (Intel Xeon).", "Together these used 48 vCPU-minutes."]}}